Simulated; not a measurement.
{"formula": "AgPtF5", "space_group": "C2/c", "property": "Seebeck coefficient against doping and temperature", "of": {"carriers": "holes"}, "method": {"name": "Boltzmann equation at a constant relaxation time, on r²SCAN's bands with spin–orbit coupling", "program": "The DFT code and BoltzTraP2 26.3.1", "known_error": "In our tests on 18 doped crystals with gaps under 1 eV in r²SCAN, it missed 76 measured coefficients by 24 μV/K in the median, and nine in ten by under 100."}, "notes": ["BoltzTraP2 interpolated the bands from 255 k-points that symmetry leaves distinct, and misses further points near the edges by about 1 meV.", "The undoped values hang on the gap, and the coefficient above all on the assumption that electrons and holes have the same relaxation time. At 300 K they hold only for a perfect crystal, since a real one's defects can outnumber so few carriers.", "Each mass is that of one parabolic band with as many holes and the same conductivity or Seebeck coefficient. Those are of the holes alone, and count the undoped crystal's own among them.", "While one sign of carrier conducts, the coefficient depends on how the relaxation time changes with energy, and not on its length. The second set of values has scattering in proportion to the density of states, which in doped crystals missed measurements by more, nearly always falling short, and sometimes had the wrong sign.", "Doping only moves the Fermi level in the static crystal's bands, which is crude at 10²¹ per cm³. Phonon drag and polarons are left out, and whether the crystal can be so doped or so heated isn't calculated.", "The remaining notes are on the crystal's structure and ground state.", "r²SCAN puts Cu's and Ag's filled d levels too high, so such a compound's gap is typically 1 to 2 eV too narrow, and can close."], "caution": "Some of these results are doubtful; see the notes after them.", "values": {"net_doping_per_cm3": [1e+18, 1e+19, 1e+20, 1e+21], "seebeck_coefficient_microvolt_per_K": {"300 K": [734, 538, 340, 146], "600 K": [-384, -209, 345, 193], "900 K": [-330, -325, -234, 177]}, "seebeck_coefficient_with_scattering_by_density_of_states_microvolt_per_K": {"300 K": [677, 481, 285, 99], "600 K": [-544, -462, 244, 163], "900 K": [-441, -442, -434, 47]}, "seebeck_coefficient_by_axis_microvolt_per_K": {"best conducting": {"300 K": [738, 540, 342, 148], "600 K": [-564, -548, 390, 193], "900 K": [-410, -413, -426, 218]}, "second": {"300 K": [736, 538, 340, 146], "600 K": [521, 520, 386, 190], "900 K": [369, 371, 363, 214]}, "third": {"300 K": [713, 527, 330, 139], "600 K": [304, 418, 128, 202], "900 K": [199, 212, 289, 11]}}, "conductivity_over_relaxation_time_1e18_per_ohm_m_s": {"300 K": [0.0038, 0.038, 0.37, 3.1], "600 K": [0.11, 0.084, 0.2, 1.7], "900 K": [0.93, 0.89, 0.65, 1.2]}, "conductivity_over_relaxation_time_by_axis_1e18_per_ohm_m_s": {"best conducting": {"300 K": [0.0069, 0.069, 0.67, 5.7], "600 K": [0.26, 0.17, 0.36, 3.1], "900 K": [2.5, 2.4, 1.5, 2.0]}, "second": {"300 K": [0.003, 0.03, 0.29, 2.5], "600 K": [0.036, 0.056, 0.15, 1.3], "900 K": [0.2, 0.21, 0.33, 0.86]}, "third": {"300 K": [0.0016, 0.016, 0.15, 1.2], "600 K": [0.02, 0.027, 0.1, 0.71], "900 K": [0.11, 0.11, 0.16, 0.7]}}, "undoped_seebeck_coefficient_microvolt_per_K": {"300 K": -477, "600 K": -397, "900 K": -331}, "undoped_seebeck_coefficient_with_scattering_by_density_of_states_microvolt_per_K": {"300 K": -643, "600 K": -547, "900 K": -441}, "undoped_seebeck_coefficient_by_axis_microvolt_per_K": {"best conducting": {"300 K": -962, "600 K": -562, "900 K": -410}, "second": {"300 K": 934, "600 K": 518, "900 K": 369}, "third": {"300 K": 495, "600 K": 286, "900 K": 198}}, "undoped_conductivity_over_relaxation_time_1e18_per_ohm_m_s": {"300 K": 0.00026, "600 K": 0.11, "900 K": 0.93}, "undoped_conductivity_over_relaxation_time_by_axis_1e18_per_ohm_m_s": {"best conducting": {"300 K": 0.00057, "600 K": 0.27, "900 K": 2.5}, "second": {"300 K": 0.00014, "600 K": 0.035, "900 K": 0.2}, "third": {"300 K": 8e-05, "600 K": 0.019, "900 K": 0.11}}, "undoped_carriers_of_each_sign_per_cm3": {"300 K": 1.9e+16, "600 K": 9e+18, "900 K": 8.2e+19}, "fermi_level_below_the_valence_band_top_eV": {"300 K": [-0.17, -0.11, -0.05, 0.02], "600 K": [-0.28, -0.26, -0.16, -0.03], "900 K": [-0.3, -0.3, -0.26, -0.1]}, "conductivity_mass_in_electron_masses": {"300 K": [7.4, 7.4, 7.6, 9.0], "600 K": [14, 14, 14, 16], "900 K": [23, 23, 23, 25]}, "seebeck_mass_in_electron_masses": {"300 K": [6.5, 6.5, 6.5, 5.9], "600 K": [5.0, 5.0, 4.9, 4.5], "900 K": [4.2, 4.2, 4.2, 3.9]}, "highest_power_factor_over_relaxation_time_1e10_W_per_m_K2_s": {"300 K": 7.2, "600 K": 6.5, "900 K": 3.8}, "doping_at_that_power_factor_per_cm3": {"300 K": 6e+20, "600 K": 9e+20, "900 K": 1e+21}, "seebeck_coefficient_at_that_power_factor_microvolt_per_K": {"300 K": 191, "600 K": 200, "900 K": 177}, "gap_of_these_bands_eV": 0.53}, "structure": {"cell": {"a": 8.713, "b": 9.872, "c": 6.387, "beta": 126.97}, "sites": [["Ag", "4e", 0, 0.1294, 0.25], ["Pt", "4c", 0.25, 0.25, 0], ["F", "4e", 0, 0.66, 0.25], ["F", "8f", 0.1381, 0.0827, 0.0117], ["F", "8f", 0.2436, 0.3028, 0.2881]], "relaxed_in": "r²SCAN", "starting_structure": "a guess, made by putting other elements into another crystal's structure, and relaxing or resizing it with learned potentials"}, "ground_state": {"method": "r²SCAN", "program": "dft", "energy_above_hull_meV_per_atom": 0, "magnetic_order": "none"}, "notes_on_the_results": {"notes": ["The undoped crystal's own electrons and holes change the coefficient by 10 μV/K or more up to 10²⁰ per cm³ at 600 K and up to 10²¹ at 900 K, and the second set's often at heavier doping and lower temperature too. Those values, of which some even have their sign reversed, hang on the gap, and on giving electrons and holes the same relaxation time. r²SCAN usually makes a gap too narrow. HSE06 gives these bands a gap of 1.82 eV.", "The holes are so heavy that they may hop rather than move in bands, which the calculation assumes.", "The bands have a gap of 0.53 eV, against a gap of 0.48 eV without spin–orbit coupling.", "Within 0.3 eV of their top, the valence bands have maxima at a point near k = (0.22, 0, 0.19) (2 valleys), at the zone-boundary point k = (0, 0, 0.5) (one valley, 0.14 eV lower) and at the zone-boundary point k = (0, 1, 0) (one valley, 0.15 eV lower). Here k is in the reciprocal axes of the conventional cell. Valleys with a barrier of under 15 meV between them count as one.", "The values without an axis are for grains of all orientations side by side. In so low a symmetry the axes are the conductivity's principal ones, which are found anew at each doping and temperature. It can conduct under 5% as well along the third as it does at best, so the coefficient there is of little use, and a few carriers of the other sign can set it.", "The highest power factor is sought among the dopings of 10¹⁷ to 10²¹ per cm³ that give the coefficient the carriers' own sign, and leave the Fermi level within 0.5 eV of the gap. At 900 K it is still rising at one of those limits."]}, "run_times": {"this_property": ["r²SCAN+SOC single point with band energies, 2 runs (14 atoms, 90 k-points): 20 s (bands at 54 k-points) and 58 s (bands at 241 k-points) on 16 vCPUs (AMD EPYC).", "BoltzTraP2, band interpolation and Boltzmann transport (14 atoms, 13 bands, 255 irreducible k-points): 5 s on 4 vCPUs (AMD EPYC).", "BoltzTraP2, band interpolation and search for valleys (14 atoms, 13 bands, 255 irreducible k-points): 2 s on 4 vCPUs (AMD EPYC).", "Together these used 21 vCPU-minutes."]}}